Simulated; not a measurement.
{"material": "amorphous Al₃₆Si₃₆Ta₂₈ oxide", "family": "silicate, aluminate and oxynitride glasses", "design": {"Al": 36, "Mg": 0, "Sr": 0, "La": 0, "Y": 0, "Sc": 0, "Ta": 28, "Ti": 0, "nitrogen": 0}, "nominal_atomic_percent": {"Al": 12.16, "Si": 12.16, "Ta": 9.46, "O": 66.22}, "method": "One small cell of this glass, which a learned potential quenched from the melt. r²SCAN in the DFT code relaxed the atoms without spin, in a cell whose volume the potential had set, and HSE06 was run on the result. A gap lies between a cell's highest filled and lowest empty levels at Γ, so tail and defect states count. The formation energy is from the elements' crystals and O₂ and N₂ molecules, with no correction. The quench is many orders of magnitude faster than any real melt's, and the glass has no hydrogen or pores, so a deposited film may be denser or lighter. This composition may crystallise or unmix when it is really melted.", "check_against_measurements": "None of these values has been checked against measurements.", "atoms_in_the_cell": {"Al": 10, "O": 55, "Si": 10, "Ta": 8}, "shows_crystalline_order": false, "formation_energy_ev_per_atom": -2.983, "r2scan_gap_ev": 3.756, "hse06_gap_ev": 4.95, "relaxation": {"converged": true, "steps": 8, "energy_change_ev": -0.21, "largest_force_left_ev_per_angstrom": 0.028}, "structure_from_the_learned_potential": {"cubic_cell_side_angstrom": 10.683, "positions_angstrom": {"Al": [[1.772, 4.508, 2.356], [10.35, 5.372, 0.059], [6.458, 9.052, 9.49], [9.714, 2.277, 10.106], [6.914, 3.88, 7.31], [2.89, 9.841, 2.402], [5.706, 0.535, 6.808], [10.463, 10.493, 5.179], [0.042, 0.124, 8.407], [3.646, 6.825, 3.185]], "O": [[2.68, 2.368, 5.601], [6.473, 10.528, 8.259], [7.143, 6.478, 2.457], [9.3, 3.831, 3.96], [6.092, 5.01, 6.31], [5.06, 2.228, 3.988], [4.369, 5.88, 8.834], [9.899, 6.484, 3.467], [9.924, 6.935, 10.121], [3.325, 3.695, 2.505], [0.704, 5.389, 7.692], [7.869, 8.18, 8.902], [8.659, 4.051, 7.372], [4.17, 4.105, 10.62], [6.948, 3.779, 2.814], [9.976, 1.73, 8.402], [1.166, 7.068, 5.747], [4.827, 8.47, 9.103], [2.032, 10.131, 0.932], [6.208, 3.885, 8.955], [7.99, 2.139, 10.252], [7.029, 1.045, 2.62], [3.999, 0.643, 7.14], [8.939, 9.807, 5.749], [0.179, 3.185, 5.922], [0.289, 9.181, 4.139], [2.644, 1.95, 0.495], [4.664, 9.907, 2.229], [6.531, 2.08, 7.278], [2.582, 8.293, 3.217], [5.248, 2.208, 1.377], [0.125, 1.309, 0.334], [6.964, 7.336, 5.467], [0.796, 0.166, 6.685], [6.573, 10.627, 10.62], [2.424, 7.479, 8.057], [2.086, 5.932, 3.368], [1.72, 2.886, 8.086], [6.25, 5.789, 0.045], [10.194, 1.268, 4.313], [4.711, 6.335, 4.424], [4.715, 7.335, 6.748], [1.695, 0.404, 9.114], [1.088, 5.127, 0.958], [6.086, 10.252, 5.431], [1.112, 3.2, 3.439], [6.527, 8.344, 0.674], [4.714, 1.738, 9.664], [10.38, 7.787, 7.719], [9.077, 4.827, 1.165], [10.214, 3.923, 9.698], [2.67, 0.602, 3.384], [7.481, 9.159, 3.105], [4.573, 6.891, 1.746], [9.951, 9.634, 9.365]], "Si": [[9.475, 8.096, 9.084], [5.26, 4.945, 9.773], [1.618, 0.734, 0.082], [6.123, 2.411, 2.744], [5.595, 6.418, 5.743], [10.488, 2.83, 4.385], [4.108, 2.55, 0.281], [4.072, 7.358, 8.232], [6.09, 6.855, 1.256], [1.037, 6.945, 7.381]], "Ta": [[0.801, 7.397, 3.967], [6.538, 1.537, 9.275], [7.434, 9.085, 4.974], [10.484, 3.715, 7.702], [2.316, 1.39, 7.203], [6.405, 10.101, 1.79], [3.145, 2.317, 3.79], [8.426, 5.097, 2.804]]}}, "structure_relaxed_by_dft": {"cubic_cell_side_angstrom": 10.683, "positions_angstrom": {"Al": [[1.764, 4.5, 2.35], [10.32, 5.381, 0.063], [6.466, 9.061, 9.476], [9.719, 2.274, 10.126], [6.93, 3.908, 7.306], [2.898, 9.802, 2.302], [5.699, 0.586, 6.837], [10.462, 10.46, 5.173], [10.677, 0.108, 8.395], [3.664, 6.826, 3.15]], "O": [[2.572, 2.209, 5.541], [6.484, 10.561, 8.265], [7.14, 6.471, 2.452], [9.319, 3.773, 3.923], [6.129, 5.029, 6.279], [5.032, 2.256, 4.06], [4.408, 5.85, 8.803], [9.93, 6.435, 3.474], [9.9, 6.934, 10.102], [3.287, 3.618, 2.408], [0.664, 5.403, 7.728], [7.847, 8.158, 8.856], [8.675, 4.081, 7.365], [4.232, 4.139, 10.671], [6.933, 3.768, 2.837], [9.966, 1.744, 8.411], [1.193, 7.009, 5.754], [4.839, 8.454, 9.107], [2.032, 10.096, 0.844], [6.26, 3.894, 8.966], [7.992, 2.168, 10.299], [7.007, 1.038, 2.703], [4.017, 0.778, 7.238], [8.907, 9.822, 5.741], [0.133, 3.163, 5.944], [0.297, 9.12, 4.177], [2.639, 1.946, 0.417], [4.686, 9.902, 2.16], [6.565, 2.11, 7.281], [2.576, 8.289, 3.17], [5.183, 2.141, 1.489], [0.132, 1.309, 0.347], [6.962, 7.387, 5.462], [0.733, 0.137, 6.698], [6.627, 10.642, 10.61], [2.438, 7.448, 8.067], [2.125, 5.919, 3.356], [1.782, 2.909, 8.058], [6.288, 5.835, 0.017], [10.253, 1.233, 4.293], [4.74, 6.356, 4.394], [4.717, 7.342, 6.746], [1.651, 0.412, 9.071], [1.042, 5.132, 0.981], [6.032, 10.275, 5.456], [1.148, 3.205, 3.485], [6.558, 8.364, 0.683], [4.79, 1.802, 9.766], [10.408, 7.823, 7.716], [9.042, 4.825, 1.208], [10.196, 3.925, 9.711], [2.686, 0.6, 3.234], [7.447, 9.164, 3.122], [4.583, 6.905, 1.708], [9.886, 9.642, 9.362]], "Si": [[9.449, 8.096, 9.069], [5.303, 4.953, 9.778], [1.609, 0.731, 0.045], [6.106, 2.399, 2.816], [5.598, 6.442, 5.73], [10.51, 2.802, 4.392], [4.1, 2.594, 0.372], [4.088, 7.337, 8.238], [6.111, 6.874, 1.246], [1.04, 6.943, 7.397]], "Ta": [[0.822, 7.35, 3.976], [6.561, 1.587, 9.293], [7.388, 9.134, 4.98], [10.473, 3.718, 7.717], [2.272, 1.38, 7.231], [6.427, 10.125, 1.768], [3.124, 2.278, 3.751], [8.413, 5.092, 2.841]]}}, "run_times": ["a learned potential's quench at 7 K/ps in LAMMPS, 4 melts to a run, 4 runs (397 to 400 atoms): 4,213 to 4,289 s each on 4 vCPUs (AMD EPYC).", "a learned potential's quench of 6 small cells in LAMMPS (83 atoms): 212 s on 4 vCPUs (AMD EPYC).", "r²SCAN relaxation, 6 runs (83 atoms): 46 to 115 s each on 16 vCPUs (AMD EPYC, Intel Xeon).", "r²SCAN single point, 6 runs (83 atoms): 7 to 28 s each on 16 vCPUs (AMD EPYC, Intel Xeon).", "HSE06 single point, 6 runs (83 atoms): 36 to 131 s each on 16 vCPUs (AMD EPYC, Intel Xeon)."]}